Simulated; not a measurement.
{"material": "P6₃/mmc WSe₂(0001) on R-3 MgPSe₃(0001)", "family": "junctions of semiconductors and insulators", "design": {"substrate": "MgPSe3", "film": "WSe2", "fit": 1}, "method": "One abrupt interface between two stoichiometric slabs in vacuum, at 0 K, with the film strained to the substrate. Indices are on the axes of each space group's standard setting. Each crystal was relaxed beforehand in r²SCAN+rVV10 in VASP. The learned potential PET-MAD ranked its faces and endings, and with D3 chose the arrangement, and but for magnetic metals and some other magnets set the film's thinning and inner displacements and each slab's far face, which DFT holds as they are. r²SCAN+rVV10 in our DFT code (PAW, 480 eV, dipole correction) relaxed up to 6 Å on each side of the interface, and the same atoms of each slab alone, for up to three pairs of endings. The values are those of the pair with the highest work of separation less the cost of its two cuts, which is the potential's less what the bare slabs gain in DFT. Band edges are those of the unstrained bulk crystals in HSE06, plus any spin–orbit shift from r²SCAN in VASP, lined up by the atoms' potentials in each slab's middle, and followed to the interface along any field there.", "check_against_measurements": {"summary": "The valence offsets were compared with published measurements on 103 pairs, whatever face was measured, and the conduction offsets on 40, many of them derived from measured gaps. They were 0.91 and 0.93 eV off (root mean square). Half of the valence offsets were within 0.38 eV, but 19 missed by over 1 eV, and the worst by 3.9 eV. Sorted afterwards, those with a face that is said to be made neutral by a partly filled plane, or with a warning of a field, did no better than predicting no change, and those with a gap of over 6 eV were about 1.2 eV off. The work and the dipole are unchecked. About a fifth of the library was added after this comparison: most of its magnets, ordered alloys and semimetals, every crystal of over 24 atoms, and those with Pr, Nd or a noble gas.", "properties": {"valence offset": {"bar": "missed, with a mean error in a change of 0.92 eV, against a bar of 0.35 and 1.76 for predicting no change", "least_change_taken_as_resolved": "0.95 eV"}, "conduction offset": {"bar": "missed, with a mean error in a change of 0.70 eV, against a bar of 0.35 and 1.42 for predicting no change", "least_change_taken_as_resolved": "0.95 eV"}}}, "known_limit": "Our DFT code often warns that a k-mesh, which is shifted off Γ, lacks the crystal's symmetry. For 107 bulk crystals with that warning, the HSE06 gaps were within 0.1 eV of VASP's. Its effect on the slabs is untested.", "warnings": ["Nothing tests how far the two crystals would react in time, or whether this interface could be grown. Other faces, endings or oxygen contents can give very different values."], "substrate": {"formula": "MgPSe3", "space_group": "R-3", "lattice_lengths_A": [6.392, 6.392, 20.19], "face": "(0001)", "cells_in_the_ending": 1, "outer_planes_before_relaxing": "Se₃, P at 0.6 Å, Mg₂ at 1.7 Å, P at 2.8 Å", "on_the_relaxed_bare_face": "each element's outermost atom lies at a depth of 0.0 Å for Se, 0.6 Å for P and 1.7 Å for Mg", "hse06_gap_eV": 3.0, "r2scan_rvv10_gap_without_spin_orbit_coupling_eV": 2.45, "spin_orbit_coupling_included": true, "bare_ionisation_energy_eV": 6.61, "bare_electron_affinity_eV": 3.61}, "film": {"formula": "WSe2", "space_group": "P6_3/mmc", "lattice_lengths_A": [3.299, 3.299, 13.083], "face": "(0001)", "cells_in_the_ending": 1, "outer_planes_before_relaxing": "Se, W at 1.7 Å", "on_the_relaxed_bare_face": "each element's outermost atom lies at a depth of 0.0 Å for Se and 1.7 Å for W", "note": "The lattice lengths are the unstrained crystal's, and the bare levels the strained film's.", "hse06_gap_eV": 1.42, "r2scan_rvv10_gap_without_spin_orbit_coupling_eV": 1.12, "spin_orbit_coupling_included": true, "bare_ionisation_energy_eV": 4.96, "bare_electron_affinity_eV": 3.54}, "fit": "4 cells of WSe₂(0001) on 1 of MgPSe₃(0001), with [2-1-10] along [1-210], in 35.4 Å² and 78 atoms; the film is strained by −3.1% and −3.1% in the plane and +2.0% along its normal", "values": {"valence_offset_eV": 1.66, "conduction_offset_eV": 0.07, "work_of_separation_J_per_m2": 0.28, "shortest_distance_across_A": 3.63, "interface_dipole_eV": 0.0, "alignment": "between types I and II, as the two conduction edges are nearly level"}, "standard_errors": {}, "definitions": {"valence_offset_eV": "The film's valence edge less the substrate's.", "conduction_offset_eV": "The film's conduction edge less the substrate's.", "work_of_separation_J_per_m2": "The energy to part the interface into two relaxed slabs, with the film still strained.", "shortest_distance_across_A": "The shortest distance between an atom of the substrate and one of the film.", "interface_dipole_eV": "How far joining raises the film's levels against the substrate's, from where a common vacuum level puts them."}, "search": ["the learned potential PET-MAD, with D3's dispersion, relaxed 32 placings, and has a work of separation of 0.34 J/m² for this one", "MgPSe₃ ends, before relaxing and in one cell of its face, in Se₃, P at 0.6 Å, Mg₂ at 1.7 Å, P at 2.8 Å", "WSe₂ ends, before relaxing and in one cell of its face, in Se, W at 1.7 Å"], "other_endings": [], "bonding": "shortest distance across 3.63 Å (Se–Se, the film's atom first); contacts within 1.17 times their covalent radii and 0.7 Å of both atoms' shortest: none", "structure": {"cell_A": [[6.392, 0.0, 0.0], [-3.196, 5.535, 0.0], [0.0, 0.0, 57.6]], "symbols": "Se Se Se P Mg Mg P Se Se Se Se Se Se P Mg Mg P Se Se Se Se Se Se P Mg Mg P Se Se Se Se W Se Se W Se Se W Se Se W Se Se W Se Se W Se Se W Se Se W Se Se W Se Se W Se Se W Se Se W Se Se W Se Se W Se Se W Se Se W Se", "substrate_atoms": 30, "positions_from_the_learned_potential_A": [[4.24, 3.67, 6.86], [4.25, 0.02, 6.86], [1.08, 1.84, 6.86], [3.19, 1.84, 7.47], [-0.0, 3.69, 8.57], [6.39, 0.0, 8.59], [3.2, 1.85, 9.68], [2.15, 0.02, 10.29], [2.13, 3.67, 10.29], [5.3, 1.86, 10.29], [1.04, 1.84, 13.57], [-2.12, 3.72, 13.57], [1.09, 5.51, 13.57], [0.0, 0.0, 14.18], [3.2, 1.85, 15.26], [0.0, 3.69, 15.31], [3.2, 5.54, 16.39], [2.16, 3.7, 17.0], [5.32, 1.82, 17.0], [2.11, 0.02, 17.0], [4.26, 0.0, 20.3], [1.08, 1.88, 20.3], [-2.1, 3.69, 20.3], [0.02, 3.71, 20.89], [0.02, 0.02, 21.98], [3.21, 1.86, 22.0], [0.02, 3.71, 23.1], [-1.03, 1.88, 23.7], [-1.04, 5.53, 23.71], [2.12, 3.71, 23.71], [-1.49, 2.84, 50.74], [0.1, 3.76, 49.03], [-1.5, 2.84, 47.33], [0.1, 3.77, 43.99], [-1.5, 2.85, 42.29], [0.1, 3.77, 40.59], [-1.49, 2.85, 37.32], [0.1, 3.77, 35.62], [-1.49, 2.85, 33.91], [0.11, 3.77, 30.58], [-1.49, 2.85, 28.88], [0.11, 3.77, 27.17], [1.7, 2.84, 50.74], [3.3, 3.76, 49.03], [1.7, 2.84, 47.33], [3.29, 3.77, 43.99], [1.69, 2.85, 42.29], [3.29, 3.77, 40.59], [1.7, 2.85, 37.32], [3.3, 3.77, 35.62], [1.7, 2.85, 33.91], [3.3, 3.77, 30.58], [1.7, 2.85, 28.88], [3.31, 3.77, 27.18], [0.11, 0.07, 50.74], [1.7, 0.99, 49.03], [0.1, 0.07, 47.33], [1.7, 1.0, 43.99], [0.1, 0.08, 42.29], [1.69, 1.0, 40.59], [0.11, 0.08, 37.32], [1.7, 1.0, 35.62], [0.1, 0.08, 33.91], [1.7, 1.0, 30.58], [0.11, 0.08, 28.88], [1.7, 1.01, 27.18], [3.3, 0.07, 50.74], [4.9, 0.99, 49.03], [3.3, 0.07, 47.33], [4.89, 1.0, 43.99], [3.29, 0.08, 42.29], [4.89, 1.0, 40.59], [3.3, 0.08, 37.32], [4.9, 1.0, 35.62], [3.3, 0.08, 33.91], [4.9, 1.0, 30.58], [3.3, 0.08, 28.88], [4.9, 1.0, 27.18]], "relaxed_positions_A": [[4.24, 3.67, 6.86], [4.25, 0.02, 6.86], [1.08, 1.84, 6.86], [3.19, 1.84, 7.47], [-0.0, 3.69, 8.57], [6.39, 0.0, 8.59], [3.2, 1.85, 9.68], [2.15, 0.02, 10.29], [2.13, 3.67, 10.29], [5.3, 1.86, 10.29], [1.04, 1.84, 13.57], [-2.12, 3.72, 13.57], [1.09, 5.51, 13.57], [0.0, 0.0, 14.18], [3.2, 1.85, 15.26], [0.0, 3.69, 15.31], [3.2, 5.54, 16.39], [2.16, 3.7, 17.0], [5.32, 1.82, 17.0], [2.11, 0.02, 17.0], [4.26, 0.0, 20.28], [1.08, 1.88, 20.28], [-2.09, 3.7, 20.28], [0.02, 3.71, 20.88], [0.02, 0.02, 21.99], [3.21, 1.86, 22.01], [0.02, 3.71, 23.1], [-1.03, 1.88, 23.71], [-1.04, 5.53, 23.71], [2.12, 3.71, 23.71], [-1.49, 2.84, 50.71], [0.1, 3.76, 49.01], [-1.5, 2.84, 47.31], [0.1, 3.77, 43.97], [-1.5, 2.85, 42.27], [0.09, 3.77, 40.56], [-1.5, 2.85, 37.3], [0.1, 3.77, 35.59], [-1.5, 2.85, 33.89], [0.1, 3.77, 30.6], [-1.49, 2.84, 28.89], [0.1, 3.77, 27.19], [1.7, 2.84, 50.71], [3.3, 3.76, 49.01], [1.7, 2.84, 47.31], [3.29, 3.77, 43.97], [1.69, 2.85, 42.27], [3.29, 3.77, 40.56], [1.7, 2.85, 37.3], [3.3, 3.77, 35.59], [1.7, 2.85, 33.89], [3.3, 3.77, 30.6], [1.7, 2.85, 28.89], [3.31, 3.77, 27.19], [0.1, 0.07, 50.71], [1.7, 0.99, 49.01], [0.1, 0.07, 47.31], [1.69, 1.0, 43.97], [0.09, 0.08, 42.27], [1.69, 1.0, 40.56], [0.1, 0.08, 37.3], [1.7, 1.0, 35.59], [0.1, 0.08, 33.89], [1.7, 1.0, 30.6], [0.1, 0.08, 28.9], [1.7, 1.01, 27.19], [3.3, 0.07, 50.71], [4.89, 0.99, 49.01], [3.3, 0.07, 47.31], [4.89, 1.0, 43.97], [3.29, 0.08, 42.27], [4.89, 1.0, 40.56], [3.3, 0.08, 37.3], [4.9, 1.0, 35.59], [3.3, 0.08, 33.89], [4.9, 1.0, 30.6], [3.3, 0.08, 28.89], [4.89, 0.99, 27.19]], "largest_force_eV_per_A": 0.014}, "run_times": ["structure search with the learned potential PET-MAD and D3 (78 atoms): 131 s on 16 vCPUs (AMD EPYC).", "r²SCAN+rVV10 potentials and edges of a bulk crystal in our DFT code, 2 runs (6 to 10 atoms): 6 to 7 s each on 16 vCPUs (AMD EPYC).", "HSE06 band edges of a bulk crystal in our DFT code, 2 runs (6 to 10 atoms): 15 to 19 s each on 16 vCPUs (AMD EPYC, Intel Xeon).", "r²SCAN+rVV10 relaxation of a slab in our DFT code, 3 runs (30 to 78 atoms): 42 to 230 s each on 16 vCPUs (AMD EPYC).", "r²SCAN+rVV10 single point of a slab in our DFT code, 3 runs (30 to 78 atoms): 26 to 111 s each on 16 vCPUs (AMD EPYC)."]}